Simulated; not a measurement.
{"reaction": "CoCl2 + HCl → CoHCl3", "what": "Oxidative addition in the gas: the metal inserts into the Cl–H bond of HCl.", "about": "One reaction of two uncharged molecules in the gas. The first is a precursor for atomic layer or chemical vapour deposition, a fragment of one or the product of its earlier exchanges, and the other a co-reactant, etchant, by-product or radical that it may meet. Such reactions run where doses overlap, and are only analogues of those on a surface. The reaction was listed by rule, so the same pair may react faster in another way, and its molecules may never have been made. Each is taken as a monomer, though some, such as BH3 and many of Al's, dimerise. Formulas show which atoms are joined, and no multiple bonds.", "method": {"program": "PySCF 2.15.1, in Gaussian basis sets with density fitting. Elements beyond Kr have scalar-relativistic core potentials, and lighter ones no relativity.", "search": "The learned potential OrbMol-v2 searched each molecule's shapes, conformers and spins. It sought the path from random guesses with the bonds half made, and by drawing the free molecules together, and followed each saddle down on both sides. Isomers of one complex are taken to interconvert freely.", "structures": "The lowest few forms of each molecule and the lowest path's saddles were relaxed in ωB97X-D3(BJ), in def2-TZVP with def2-SVP on C and H. So were that path's intermediates, and the reactants' complex and the deepest one where the potential binds them by over 34 kJ/mol, in one whole spin. That functional also gave the harmonic vibrations (by finite differences), the dipoles, the Mayer bond orders and the Hirshfeld charges, whose free atoms are spherical, spin-restricted Hartree–Fock ones.", "energies": "Single points on those structures in def2-TZVPD, with no counterpoise correction. ωB97M-V is the main method, and each molecule has the spin that is lowest in it. Open shells are unrestricted, and so is a singlet saddle, pair's complex or molecule with a partly filled d shell, where ωB97X-D3(BJ) finds that lower. Those states were tested for stability only in that functional, from which the others start. The d⁰ molecules of Cr, Ru and Os were tested too, unless a doubt says otherwise, but are taken as open shells only where all four functionals prefer that by 8 kJ/mol or more, since exact exchange favours it. Other singlet molecules are restricted and untested. r²SCAN has no exact exchange, and usually puts barriers too low. Spin–orbit coupling is left out, but for the levels of free O, OH and halogen atoms, which are from separate first-order PBE0 runs in our DFT code.", "CCSD(T)": "On restricted Hartree–Fock orbitals with a frozen core, in def2-TZVPP, plus MP2's change on going to def2-QZVPP. It isn't extrapolated to a complete basis. Transition metals' outer s and p shells, and the d shells of Ga to Br and In to I, are correlated in these valence bases with no counterpoise correction, which overbinds their saddles and complexes (by up to 26 kJ/mol, or 39%, in a few tests in MP2).", "thermal_terms": "Ideal gases at 1 bar, of rigid rotors with unscaled harmonic vibrations, each in one conformer. The entropy of modes under about 100 cm⁻¹ is damped by Grimme's formula. All the methods share these terms.", "rates": "Transition-state theory from the free reactants over each saddle, with Eckart's tunnelling. That is in series with their meeting, as hard spheres 5 Å across, and with the products' parting, by detailed balance with such a meeting (or for a single product, with its falling apart at kT/h). They're forward rates, in the limit of high pressure, with any complex in a steady state. An error of 10 kJ/mol changes one eightfold at 300 °C. The shared entropies' error can be tenfold too, and isn't in the spread."}, "known_errors": ["Against measurements on small molecules, ωB97M-V missed three of our five marks. Its reaction enthalpies are off by 7 kJ/mol on average (8%) in 27 cases with no transition metal, which passed, and by 20 (24%) in 14 with one, which missed. Its 16 rates of abstraction are off threefold on average, which passed. Its 12 other rates are off twentyfold, and their changes between like cases by 106%, which missed. The worst are its only two of transition metals: Ti(NMe2)4 with NH3 is ten million times too slow, for no known reason, and Fe(CO)4 with H2, which changes spin, 20,000 times too fast. Its 20 activation energies are off by 7 kJ/mol (42%), which missed. In that order CCSD(T), which lacks that Ti case, is off by 6%, 16%, elevenfold, eightfold and 21%. Four more cases have no calculated rate. Nearly all the rates are of silanes and germanes, and none is of Mo, W, Ru, Rh or Ir, nor of an exchange between centres, a silylation, an addition to an oxo or a transfer of O.", "In 47 random cases with a rate, most of them small, a separate search from other random starts gave one over ten times higher in 1 (2%), by 300,000 times, and over ten times lower in 2.", "DFT refines only the potential's lowest saddle for a stage, unless that fails. "], "molecules": {"CoCl2": {"spin": "quartet", "charges_e": ["Co +0.44"], "dipole_D": 0.0, "symmetry_number": 2}, "HCl": {"spin": "singlet", "reacting_bonds": ["Cl–H 1.28 Å, order 0.99"], "charges_e": ["Cl -0.13"], "dipole_D": 1.26, "symmetry_number": 1}, "CoHCl3": {"spin": "doublet", "other_spins_over_it_kJ_mol": {"quartet": {"ωB97M-V": 17.2, "PW6B95-D3(BJ)": 22.2, "PBE0-D3(BJ)": 25.3, "r²SCAN-D4": 75.2}}, "reacting_bonds": ["Co–Cl 2.06 Å, order 1.09", "Co–H 1.41 Å, order 0.85"], "charges_e": ["Co +0.24"], "dipole_D": 0.61, "symmetry_number": 1}}, "the_parted_bond_in_the_product": "Cl–H 2.60 Å, order 0.04", "reaction_enthalpy_at_298_K_kJ_mol": {"ωB97M-V": 233.2, "PW6B95-D3(BJ)": 203.9, "PBE0-D3(BJ)": 197.5, "r²SCAN-D4": 95.7, "CCSD(T)": 171.2, "range": "137.5 kJ/mol, 76% of their mean size", "signs": "agree"}, "of_which_zero_point_kJ_mol": 4.3, "reaction_entropy_at_298_K_J_mol_K": -121.5, "ωB97M-V_reaction_free_energy_at_1_bar_kJ_mol": {"100 °C": 278.6, "200 °C": 290.7, "300 °C": 302.7, "400 °C": 314.6}, "paths": [{"whole_spin": "doublet", "tries": 192, "path": "The lowest found. A lower one may exist.", "stages": [{"saddle_between": "the reactants' complex and the product, by descents in DFT", "imaginary_mode_cm-1": "478i", "enthalpy_over_the_free_reactants_at_298_K_kJ_mol": {"ωB97M-V": 229.8, "PW6B95-D3(BJ)": 203.2, "PBE0-D3(BJ)": 195.5, "r²SCAN-D4": 105.5, "range": "124.3 kJ/mol, 68% of their mean size", "signs": "agree"}, "of_which_zero_point_kJ_mol": 0.8, "entropy_at_298_K_J_mol_K": -117.0, "parting": ["Cl–H 2.05 Å, order 0.14"], "forming": ["Co–Cl 2.09 Å, order 1.02", "Co–H 1.42 Å, order 0.73"], "charge_on_the_first_reactants_atoms_e": 0.01, "spin_on_them": 1.04, "structure_Å": "Co 0.00 0.00 0.00; Cl 1.06 -0.97 -1.49; Cl -1.58 0.94 -0.94; Cl 0.36 0.84 1.88; H 0.68 1.24 -0.11"}]}, {"whole_spin": "quartet", "tries": 240, "path": "None was found, which doesn't show that the reaction is slow.", "lowest_complexes_found": [{"what": "the reactants' complex", "enthalpy_over_the_free_reactants_at_298_K_kJ_mol": {"ωB97M-V": -32.8, "PW6B95-D3(BJ)": -33.4, "PBE0-D3(BJ)": -36.0, "r²SCAN-D4": -35.0, "range": "3.2 kJ/mol, 9% of their mean size", "signs": "agree"}, "entropy_at_298_K_J_mol_K": -100.1, "parting": ["Cl–H 1.29 Å, order 0.94"], "forming": ["Co–Cl 2.50 Å, order 0.34", "Co–H 2.78 Å, order 0.00"], "charge_on_the_first_reactants_atoms_e": -0.21, "spin_on_them": 2.94}]}], "rates": {"whole_spin": "doublet", "caution": "Some of these results are doubtful; see the notes after them.", "°C": [100, 200, 300, 400], "log10_rate_constant_cm3_per_molecule_and_s": {"ωB97M-V": [-45.5, -38.4, -33.7, -30.4], "PW6B95-D3(BJ)": [-41.5, -35.2, -31.1, -28.2], "PBE0-D3(BJ)": [-40.5, -34.5, -30.5, -27.7], "r²SCAN-D4": [-27.3, -24.0, -21.9, -20.3], "range": [18.2, 14.4, 11.8, 10.1]}, "ωB97M-V_log10_chance_per_collision": [-36.1, -29.1, -24.4, -21.2], "ωB97M-V_limited_at_300_°C_by": "the product's own free energy, as it can't fall apart faster than kT/h, so this is only a ceiling", "ωB97M-V_tunnelling_factor_at_the_highest_saddle": [1.0, 1.0, 1.0, 1.0], "notes_on_the_results": {"caution": ["The quartet path has no rate, and may lie lower."]}}, "doubts": ["A single product has to lose its energy in collisions, so at a reactor's low pressure the rate can be far lower, or the product may fall apart in another way.", "Some of these results are doubtful; see the notes after them."], "notes_on_the_results": {"doubts": ["CoHCl3 mixes spins (⟨S²⟩ is 0.92 in ωB97M-V, for 0.75), so one determinant describes it poorly, and nothing was projected out.", "CCSD(T) is unsure for CoHCl3, whose T1 diagnostic is 0.098.", "In ωB97X-D3(BJ) CoHCl3 has a quartet form at least 258 kJ/mol lower, in which a new Cl–H bond has formed and a ligand has left the Co, so it may not last.", "The doublet saddle mixes spins (⟨S²⟩ is 1.02 in ωB97M-V, for 0.75), so one determinant describes it poorly, and nothing was projected out.", "The rate is the doublet path's, which the reactants in their lowest spins can reach only by a change of spin. That crossing wasn't calculated, and can make it far slower.", "The quartet path has no rate, and may lie lower."]}, "run_times": ["search over shapes, conformers and spins, with the learned potential OrbMol-v2, 3 runs (2 to 5 atoms): 10 to 48 s each on 4 vCPUs (AMD EPYC, Intel Xeon).", "ωB97X-D3(BJ) relaxations and vibrations, and single points in four functionals, in PySCF, 2 runs (3 to 5 atoms): 1,022 to 3,424 s each on 16 vCPUs (AMD EPYC).", "ωB97X-D3(BJ) relaxations and vibrations, and single points in four functionals, in PySCF (2 atoms): 8 s on 4 vCPUs (AMD EPYC).", "search for a reaction's path, with the learned potential OrbMol-v2, 4 runs (5 atoms): 68 to 150 s each on 16 vCPUs (AMD EPYC, Intel Xeon).", "ωB97X-D3(BJ) saddle search and vibrations, and single points in four functionals, in PySCF (5 atoms): 1,137 s on 8 vCPUs (AMD EPYC).", "CCSD(T) in a triple-zeta basis, and MP2 in that and a quadruple-zeta one, in PySCF, 3 runs (3 to 5 atoms): 379 to 1,651 s each on 8 vCPUs (AMD EPYC).", "ωB97X-D3(BJ) relaxation of a complex, its vibrations, and single points in four functionals, in PySCF (5 atoms): 615 s on 8 vCPUs (Intel Xeon).", "CCSD(T) in a triple-zeta basis, and MP2 in that and a quadruple-zeta one, in PySCF (2 atoms): 4 s on 4 vCPUs (AMD EPYC)."]}